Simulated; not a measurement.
{"material": "F-43m CdTe(110) on Pa-3 PtP₂(110)", "family": "junctions of semiconductors and insulators", "design": {"substrate": "PtP2", "film": "CdTe", "fit": 1}, "method": "One abrupt interface between two stoichiometric slabs in vacuum, at 0 K, with the film strained to the substrate. Indices are on the axes of each space group's standard setting. Each crystal was relaxed beforehand in r²SCAN+rVV10 in VASP. The learned potential PET-MAD ranked its faces and endings, and with D3 chose the arrangement, and but for magnetic metals and some other magnets set the film's thinning and inner displacements and each slab's far face, which DFT holds as they are. r²SCAN+rVV10 in our DFT code (PAW, 480 eV, dipole correction) relaxed up to 6 Å on each side of the interface, and the same atoms of each slab alone, for up to three pairs of endings. The values are those of the pair with the highest work of separation less the cost of its two cuts, which is the potential's less what the bare slabs gain in DFT. Band edges are those of the unstrained bulk crystals in HSE06, plus any spin–orbit shift from r²SCAN in VASP, lined up by the atoms' potentials in each slab's middle, and followed to the interface along any field there.", "check_against_measurements": {"summary": "The valence offsets were compared with published measurements on 103 pairs, whatever face was measured, and the conduction offsets on 40, many of them derived from measured gaps. They were 0.91 and 0.93 eV off (root mean square). Half of the valence offsets were within 0.38 eV, but 19 missed by over 1 eV, and the worst by 3.9 eV. Sorted afterwards, those with a face that is said to be made neutral by a partly filled plane, or with a warning of a field, did no better than predicting no change, and those with a gap of over 6 eV were about 1.2 eV off. The work and the dipole are unchecked. About a fifth of the library was added after this comparison: most of its magnets, ordered alloys and semimetals, every crystal of over 24 atoms, and those with Pr, Nd or a noble gas.", "properties": {"valence offset": {"bar": "missed, with a mean error in a change of 0.92 eV, against a bar of 0.35 and 1.76 for predicting no change", "least_change_taken_as_resolved": "0.95 eV"}, "conduction offset": {"bar": "missed, with a mean error in a change of 0.70 eV, against a bar of 0.35 and 1.42 for predicting no change", "least_change_taken_as_resolved": "0.95 eV"}}}, "known_limit": "Our DFT code often warns that a k-mesh, which is shifted off Γ, lacks the crystal's symmetry. For 107 bulk crystals with that warning, the HSE06 gaps were within 0.1 eV of VASP's. Its effect on the slabs is untested.", "warnings": ["Nothing tests how far the two crystals would react in time, or whether this interface could be grown. Other faces, endings or oxygen contents can give very different values."], "caution": "Some of these results are doubtful; see the notes after them.", "substrate": {"formula": "PtP2", "space_group": "Pa-3", "lattice_lengths_A": [5.713, 5.713, 5.713], "face": "(110)", "cells_in_the_ending": 1, "outer_planes_before_relaxing": "P, Pt₂P₂ at 0.9 Å, P₂ at 1.9 Å, Pt₂P₂ at 2.9 Å (the cut goes through a plane of P₂, and leaves it partly filled, with P)", "on_the_relaxed_bare_face": "each element's outermost atom lies at a depth of 0.0 Å for P and 1.0 Å for Pt", "hse06_gap_eV": 1.76, "r2scan_rvv10_gap_without_spin_orbit_coupling_eV": 1.41, "spin_orbit_coupling_included": true, "bare_ionisation_energy_eV": 5.85, "bare_electron_affinity_eV": 4.09}, "film": {"formula": "CdTe", "space_group": "F-43m", "lattice_lengths_A": [6.527, 6.527, 6.527], "face": "(110)", "cells_in_the_ending": 1, "outer_planes_before_relaxing": "CdTe, CdTe at 2.3 Å", "on_the_relaxed_bare_face": "each element's outermost atom lies at a depth of 0.0 Å for Te and 0.8 Å for Cd", "note": "The lattice lengths are the unstrained crystal's, and the bare levels the strained film's.", "hse06_gap_eV": 1.29, "r2scan_rvv10_gap_without_spin_orbit_coupling_eV": 1.17, "spin_orbit_coupling_included": true, "bare_ionisation_energy_eV": 5.46, "bare_electron_affinity_eV": 4.17}, "fit": "3 cells of CdTe(110) on 2 of PtP₂(110), with [1-1-2] along [1-10], in 92.3 Å² and 192 atoms; the film is strained by +1.1% and +1.1% in the plane and −0.9% along its normal", "values": {"valence_offset_eV": -0.19, "conduction_offset_eV": -0.65, "work_of_separation_J_per_m2": 0.82, "shortest_distance_across_A": 2.48, "interface_dipole_eV": -0.57, "alignment": "staggered (type II), with the lower conduction edge in CdTe and the higher valence edge in PtP₂"}, "standard_errors": {}, "definitions": {"valence_offset_eV": "The film's valence edge less the substrate's.", "conduction_offset_eV": "The film's conduction edge less the substrate's.", "work_of_separation_J_per_m2": "The energy to part the interface into two relaxed slabs, with the film still strained.", "shortest_distance_across_A": "The shortest distance between an atom of the substrate and one of the film.", "interface_dipole_eV": "How far joining raises the film's levels against the substrate's, from where a common vacuum level puts them."}, "search": ["the learned potential PET-MAD, with D3's dispersion, relaxed 32 placings, and has a work of separation of 0.96 J/m² for this one", "PtP₂ ends, before relaxing and in one cell of its face, in P, Pt₂P₂ at 0.9 Å, P₂ at 1.9 Å, Pt₂P₂ at 2.9 Å (the cut goes through a plane of P₂, and leaves it partly filled, with P)", "CdTe ends, before relaxing and in one cell of its face, in CdTe, CdTe at 2.3 Å"], "other_endings": [], "bonding": "shortest distance across 2.48 Å (Te–P, the film's atom first); contacts within 1.17 times their covalent radii and 0.7 Å of both atoms' shortest: Te–P 2.2 per nm² at 2.48–2.58 Å, Cd–P 6.5 per nm² at 2.51–2.78 Å, Te–Pt 3.2 per nm² at 2.71–2.78 Å, Cd–Pt 1.1 per nm² at 2.77 Å", "structure": {"cell_A": [[0.0, 8.079, 0.0], [-11.426, 0.0, 0.0], [0.0, 0.0, 57.6]], "symbols": "P Pt Pt P P P P Pt Pt P P P P Pt Pt P P P P Pt Pt P P P P Pt Pt P P P P Pt Pt P P P P Pt Pt P P P P Pt Pt P P P P Pt Pt P P P P Pt Pt P P P P Pt Pt P P P P Pt Pt P P P P Pt Pt P P P P Pt Pt P P P P Pt Pt P P P P Pt Pt P P P P Pt Pt P P P P Pt Pt P P P P Pt Pt P P P P Pt Pt P P P P Pt Pt P P P P Pt Pt P P P Cd Te Cd Te Cd Te Cd Te Cd Te Cd Te Cd Te Cd Te Cd Te Cd Te Cd Te Cd Te Cd Te Cd Te Cd Te Cd Te Cd Te Cd Te Cd Te Cd Te Cd Te Cd Te Cd Te Cd Te Cd Te Cd Te Cd Te Cd Te Cd Te Cd Te", "substrate_atoms": 132, "positions_from_the_learned_potential_A": [[-2.16, 0.91, 6.86], [-5.67, 3.97, 7.86], [-5.82, 0.21, 7.83], [-3.5, 4.77, 7.57], [-2.12, 3.02, 7.8], [-3.52, 0.08, 8.46], [-0.63, 6.11, 8.63], [-2.87, 2.01, 9.84], [-2.84, 6.04, 9.59], [-0.65, 1.16, 9.81], [-5.05, 2.87, 9.74], [-5.1, 6.07, 10.48], [-2.23, 4.07, 10.83], [-5.71, 8.06, 11.73], [-5.72, 4.06, 11.7], [-3.5, 0.84, 11.76], [-2.24, 7.16, 11.69], [-3.48, 4.04, 12.6], [-0.63, 2.02, 12.85], [-2.86, 6.06, 13.74], [-2.86, 2.02, 13.74], [-0.63, 5.17, 13.74], [-5.08, 6.95, 13.74], [-5.08, 2.02, 14.62], [-2.23, 0.0, 14.87], [-5.71, 4.04, 15.76], [-5.71, 0.0, 15.76], [-3.48, 4.93, 15.76], [-2.23, 3.15, 15.76], [-3.48, 0.0, 16.64], [-0.63, 6.06, 16.89], [-2.86, 2.02, 17.77], [-2.86, 6.06, 17.77], [-0.63, 1.13, 17.77], [-5.08, 2.91, 17.77], [-5.08, 6.06, 18.66], [-2.23, 4.04, 18.91], [-5.71, 0.0, 19.79], [-5.71, 4.04, 19.79], [-3.48, 0.89, 19.79], [-2.23, 7.19, 19.79], [-3.48, 4.04, 20.68], [-0.63, 2.02, 20.93], [-2.86, 6.06, 21.81], [-2.86, 2.02, 21.81], [-0.63, 5.17, 21.81], [-5.08, 6.95, 21.81], [-5.08, 2.02, 22.7], [-2.23, 0.0, 22.95], [-5.71, 4.04, 23.83], [-5.71, 0.0, 23.83], [-3.49, 4.91, 23.84], [-2.23, 3.14, 23.85], [-3.49, 8.07, 24.72], [-0.66, 6.05, 24.93], [-2.86, 2.0, 25.88], [-2.87, 6.03, 25.87], [-0.62, 1.13, 25.87], [-5.07, 2.91, 25.88], [-5.11, 6.06, 26.77], [-2.2, 4.03, 27.06], [-5.76, 8.07, 27.79], [-5.72, 4.09, 27.88], [-3.53, 0.8, 27.88], [-2.18, 7.2, 27.79], [-3.54, 3.97, 28.81], [-7.87, 0.91, 6.86], [-11.38, 3.97, 7.86], [-0.11, 0.21, 7.83], [-9.22, 4.77, 7.57], [-7.84, 3.02, 7.8], [-9.23, 0.08, 8.46], [-6.35, 6.11, 8.63], [-8.58, 2.01, 9.84], [-8.55, 6.04, 9.59], [-6.37, 1.16, 9.81], [-10.76, 2.87, 9.74], [-10.81, 6.07, 10.48], [-7.95, 4.07, 10.83], [-0.0, 8.06, 11.73], [-0.0, 4.06, 11.7], [-9.21, 0.84, 11.76], [-7.95, 7.16, 11.69], [-9.2, 4.04, 12.6], [-6.34, 2.02, 12.85], [-8.57, 6.06, 13.74], [-8.57, 2.02, 13.74], [-6.34, 5.17, 13.74], [-10.8, 6.95, 13.74], [-10.8, 2.02, 14.62], [-7.94, 0.0, 14.87], [0.0, 4.04, 15.76], [0.0, 0.0, 15.76], [-9.2, 4.93, 15.76], [-7.94, 3.15, 15.76], [-9.2, 0.0, 16.64], [-6.34, 6.06, 16.89], [-8.57, 2.02, 17.77], [-8.57, 6.06, 17.77], [-6.34, 1.13, 17.77], [-10.8, 2.91, 17.77], [-10.8, 6.06, 18.66], [-7.94, 4.04, 18.91], [0.0, 0.0, 19.79], [0.0, 4.04, 19.79], [-9.2, 0.89, 19.79], [-7.94, 7.19, 19.79], [-9.2, 4.04, 20.68], [-6.34, 2.02, 20.93], [-8.57, 6.06, 21.81], [-8.57, 2.02, 21.81], [-6.34, 5.17, 21.81], [-10.8, 6.95, 21.81], [-10.8, 2.02, 22.7], [-7.94, 0.0, 22.95], [-0.01, 4.03, 23.82], [-0.01, 0.01, 23.82], [-9.2, 4.92, 23.81], [-7.94, 3.16, 23.82], [-9.2, 0.02, 24.7], [-6.33, 6.05, 24.96], [-8.58, 2.04, 25.83], [-8.56, 6.07, 25.79], [-6.36, 1.16, 25.84], [-10.79, 2.91, 25.85], [-10.76, 6.13, 26.65], [-7.95, 4.06, 27.03], [-11.42, 8.02, 27.78], [-11.35, 4.2, 27.72], [-9.29, 0.87, 27.78], [-7.95, 7.26, 27.77], [-9.27, 4.38, 28.74], [-5.64, 1.31, 49.96], [-2.99, 1.6, 50.74], [-5.95, 5.78, 48.35], [-6.91, 3.1, 48.25], [-5.92, 1.69, 46.0], [-3.08, 1.71, 46.0], [-2.11, 0.35, 43.71], [-6.89, 3.06, 43.71], [-5.92, 1.69, 41.42], [-3.08, 1.71, 41.42], [-5.92, 5.73, 39.13], [-6.89, 3.06, 39.13], [-5.92, 1.69, 36.84], [-3.08, 1.71, 36.84], [-5.92, 5.73, 34.56], [-6.89, 3.06, 34.56], [-5.93, 1.64, 32.31], [-3.16, 2.02, 32.58], [-6.99, 5.75, 29.68], [-6.41, 2.01, 29.52], [-9.45, 6.7, 49.96], [-6.8, 6.98, 50.74], [-9.76, 3.08, 48.35], [-10.72, 0.4, 48.25], [-9.73, 7.08, 46.0], [-6.89, 7.1, 46.0], [-5.92, 5.73, 43.71], [-10.7, 0.37, 43.71], [-9.73, 7.08, 41.42], [-6.89, 7.1, 41.42], [-9.73, 3.04, 39.13], [-10.7, 0.37, 39.13], [-9.73, 7.08, 36.84], [-6.89, 7.1, 36.84], [-9.73, 3.04, 34.56], [-10.7, 0.37, 34.56], [-9.76, 6.9, 32.4], [-6.92, 7.01, 32.2], [-9.31, 2.23, 30.03], [-11.35, 0.32, 30.46], [-1.83, 4.0, 49.96], [-10.61, 4.29, 50.74], [-2.14, 0.39, 48.35], [-3.1, 5.79, 48.25], [-2.11, 4.38, 46.0], [-10.7, 4.41, 46.0], [-9.73, 3.04, 43.71], [-3.08, 5.75, 43.71], [-2.11, 4.38, 41.42], [-10.7, 4.41, 41.42], [-2.11, 0.35, 39.13], [-3.08, 5.75, 39.13], [-2.11, 4.38, 36.84], [-10.7, 4.41, 36.84], [-2.11, 0.35, 34.56], [-3.08, 5.75, 34.56], [-1.81, 4.56, 32.35], [-10.51, 4.22, 32.14], [-2.45, 1.81, 29.94], [-2.95, 6.1, 29.98]], "relaxed_positions_A": [[-2.16, 0.91, 6.86], [-5.67, 3.97, 7.86], [-5.82, 0.21, 7.83], [-3.5, 4.77, 7.57], [-2.12, 3.02, 7.8], [-3.52, 0.08, 8.46], [-0.63, 6.11, 8.63], [-2.87, 2.01, 9.84], [-2.84, 6.04, 9.59], [-0.65, 1.16, 9.81], [-5.05, 2.87, 9.74], [-5.1, 6.07, 10.48], [-2.23, 4.07, 10.83], [-5.71, 8.06, 11.73], [-5.72, 4.06, 11.7], [-3.5, 0.84, 11.76], [-2.24, 7.16, 11.69], [-3.48, 4.04, 12.6], [-0.63, 2.02, 12.85], [-2.86, 6.06, 13.74], [-2.86, 2.02, 13.74], [-0.63, 5.17, 13.74], [-5.08, 6.95, 13.74], [-5.08, 2.02, 14.62], [-2.23, 0.0, 14.87], [-5.71, 4.04, 15.76], [-5.71, 0.0, 15.76], [-3.48, 4.93, 15.76], [-2.23, 3.15, 15.76], [-3.48, 0.0, 16.64], [-0.63, 6.06, 16.89], [-2.86, 2.02, 17.77], [-2.86, 6.06, 17.77], [-0.63, 1.13, 17.77], [-5.08, 2.91, 17.77], [-5.08, 6.06, 18.66], [-2.23, 4.04, 18.91], [-5.71, 0.0, 19.79], [-5.71, 4.04, 19.79], [-3.48, 0.89, 19.79], [-2.23, 7.19, 19.79], [-3.48, 4.04, 20.68], [-0.63, 2.02, 20.93], [-2.86, 6.06, 21.81], [-2.86, 2.02, 21.81], [-0.63, 5.17, 21.81], [-5.08, 6.95, 21.81], [-5.08, 2.02, 22.7], [-2.23, 0.0, 22.95], [-5.71, 4.04, 23.83], [-5.71, 0.0, 23.84], [-3.49, 4.92, 23.84], [-2.23, 3.14, 23.85], [-3.48, 8.08, 24.73], [-0.64, 6.06, 24.96], [-2.86, 2.0, 25.89], [-2.86, 6.04, 25.87], [-0.62, 1.13, 25.88], [-5.08, 2.92, 25.89], [-5.1, 6.07, 26.76], [-2.2, 4.04, 27.06], [-5.76, 8.07, 27.79], [-5.7, 4.13, 27.89], [-3.53, 0.82, 27.9], [-2.17, 7.24, 27.79], [-3.52, 4.01, 28.84], [-7.87, 0.91, 6.86], [-11.38, 3.97, 7.86], [-0.11, 0.21, 7.83], [-9.22, 4.77, 7.57], [-7.84, 3.02, 7.8], [-9.23, 0.08, 8.46], [-6.35, 6.11, 8.63], [-8.58, 2.01, 9.84], [-8.55, 6.04, 9.59], [-6.37, 1.16, 9.81], [-10.76, 2.87, 9.74], [-10.81, 6.07, 10.48], [-7.95, 4.07, 10.83], [-0.0, 8.06, 11.73], [-0.0, 4.06, 11.7], [-9.21, 0.84, 11.76], [-7.95, 7.16, 11.69], [-9.2, 4.04, 12.6], [-6.34, 2.02, 12.85], [-8.57, 6.06, 13.74], [-8.57, 2.02, 13.74], [-6.34, 5.17, 13.74], [-10.8, 6.95, 13.74], [-10.8, 2.02, 14.62], [-7.94, 0.0, 14.87], [0.0, 4.04, 15.76], [0.0, 0.0, 15.76], [-9.2, 4.93, 15.76], [-7.94, 3.15, 15.76], [-9.2, 0.0, 16.64], [-6.34, 6.06, 16.89], [-8.57, 2.02, 17.77], [-8.57, 6.06, 17.77], [-6.34, 1.13, 17.77], [-10.8, 2.91, 17.77], [-10.8, 6.06, 18.66], [-7.94, 4.04, 18.91], [0.0, 0.0, 19.79], [0.0, 4.04, 19.79], [-9.2, 0.89, 19.79], [-7.94, 7.19, 19.79], [-9.2, 4.04, 20.68], [-6.34, 2.02, 20.93], [-8.57, 6.06, 21.81], [-8.57, 2.02, 21.81], [-6.34, 5.17, 21.81], [-10.8, 6.95, 21.81], [-10.8, 2.02, 22.7], [-7.94, 0.0, 22.95], [-0.01, 4.03, 23.83], [-0.0, 0.0, 23.83], [-9.2, 4.92, 23.82], [-7.94, 3.16, 23.82], [-9.19, 0.01, 24.71], [-6.34, 6.05, 24.96], [-8.58, 2.03, 25.83], [-8.56, 6.07, 25.81], [-6.36, 1.16, 25.85], [-10.78, 2.89, 25.86], [-10.76, 6.13, 26.73], [-7.94, 4.05, 27.03], [-11.43, 8.06, 27.81], [-11.35, 4.18, 27.71], [-9.26, 0.89, 27.81], [-7.94, 7.27, 27.78], [-9.25, 4.32, 28.75], [-5.67, 1.35, 50.0], [-3.02, 1.63, 50.79], [-5.98, 5.82, 48.4], [-6.94, 3.13, 48.29], [-5.95, 1.73, 46.04], [-3.11, 1.75, 46.04], [-2.14, 0.38, 43.75], [-6.92, 3.1, 43.75], [-5.95, 1.73, 41.46], [-3.11, 1.75, 41.46], [-5.95, 5.77, 39.17], [-6.92, 3.1, 39.17], [-5.95, 1.73, 36.89], [-3.11, 1.75, 36.89], [-5.95, 5.77, 34.6], [-6.92, 3.1, 34.6], [-6.0, 1.62, 32.36], [-3.23, 2.07, 32.66], [-7.05, 5.74, 29.7], [-6.34, 2.06, 29.55], [-9.48, 6.73, 50.0], [-6.82, 7.02, 50.79], [-9.78, 3.12, 48.4], [-10.75, 0.44, 48.29], [-9.76, 7.12, 46.04], [-6.92, 7.14, 46.04], [-5.95, 5.77, 43.75], [-10.73, 0.4, 43.75], [-9.76, 7.12, 41.46], [-6.92, 7.14, 41.46], [-9.76, 3.08, 39.17], [-10.73, 0.4, 39.17], [-9.76, 7.12, 36.89], [-6.92, 7.14, 36.89], [-9.76, 3.08, 34.6], [-10.73, 0.4, 34.6], [-9.83, 6.94, 32.4], [-6.98, 7.01, 32.25], [-9.22, 2.17, 30.05], [-11.4, 0.38, 30.49], [-1.86, 4.04, 50.0], [-10.63, 4.33, 50.79], [-2.17, 0.43, 48.4], [-3.13, 5.83, 48.29], [-2.14, 4.42, 46.04], [-10.73, 4.44, 46.04], [-9.76, 3.08, 43.75], [-3.11, 5.79, 43.75], [-2.14, 4.42, 41.46], [-10.73, 4.44, 41.46], [-2.14, 0.38, 39.17], [-3.11, 5.79, 39.17], [-2.14, 4.42, 36.89], [-10.73, 4.44, 36.89], [-2.14, 0.38, 34.6], [-3.11, 5.79, 34.6], [-1.81, 4.56, 32.44], [-10.52, 4.25, 32.18], [-2.57, 1.81, 30.01], [-2.87, 6.11, 30.0]], "largest_force_eV_per_A": 0.027}, "notes_on_the_results": {"warnings": ["Alone, the slab of PtP₂ has states deep in its gap, as a face that isn't fully reconstructed does. Its bare levels, the dipole and the work may therefore be far from a real surface's, and so may the line-up where the crystals hardly bond.", "The joined cell has next to no gap in r²SCAN, so the offsets depend on how the states there are filled.", "The joined cell has rearranged, moving an atom of Cd in CdTe by 1.5 Å, and another search could end elsewhere.", "The crystals have begun to react or mix, and the values include that. These atoms have lost at least half of their shortest bonds to their own crystal, and are bonded to the other: 1 Cd of CdTe (from Te to P) and 1 Te of CdTe (from Cd to P)."]}, "run_times": ["structure search with the learned potential PET-MAD and D3 (192 atoms): 269 s on 16 vCPUs (Intel Xeon).", "r²SCAN+rVV10 potentials and edges of a bulk crystal in our DFT code, 2 runs (2 to 12 atoms): 4 s each on 16 vCPUs (AMD EPYC).", "HSE06 band edges of a bulk crystal in our DFT code, 2 runs (2 to 12 atoms): 7 to 9 s each on 16 vCPUs (AMD EPYC).", "r²SCAN+rVV10 relaxation of a slab in our DFT code, 3 runs (60 to 192 atoms): 28 to 733 s each on 16 vCPUs (AMD EPYC, Intel Xeon).", "r²SCAN+rVV10 single point of a slab in our DFT code, 3 runs (60 to 192 atoms): 41 to 374 s each on 16 vCPUs (AMD EPYC)."]}